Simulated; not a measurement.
{"series": "Ge at the Σ9 (221)[1-10] symmetric tilt boundary of fcc metals", "what_changes": "the host", "about": "These values are gathered from the members' own records, and the series may have further members that aren't given here. A pair of members is compared in the methods that have both. The methods disagree on it if two put it in opposite orders, each by more than any stated margin, and it's otherwise too close to tell if one is within that margin. Signs are counted likewise. A percentage is null where the mean size is within the margin. Agreement between methods doesn't show that they're right.", "quantities": [{"quantity": "segregation energy, in eV: the guest's lowest form at the boundary less its lowest in the bulk, so negative where it's bound", "methods_and_checks": ["r²SCAN relaxations, from a learned potential's search, with the other methods as single points on those structures, scaled to their own lattices. They're at 0 K, with one guest in a small periodic cell. In our tests on 14 cases in metals, twice the area moved the lowest segregation energy by 0.04 eV on average (6% of the mean size, and at most 0.20 eV), and the change in the work of separation by 0.05 eV on average (5% of the mean size, and at most 0.39 eV). Harder searches on other potentials found a form over 0.05 eV lower, in the bulk or at the boundary, in none of 40 random cases, and on the faces in 1 of 40. This sort missed its lab check, of segregation energies in metals. Differences between guests' enthalpies in one metal were off by 0.43 eV, or 139% of their measured size. The median of three of our higher-energy boundaries stood for a polycrystal. Ours is the lowest site's energy at 0 K, while a measurement is made hot, and averages over many sites."], "members": [{"member": "Cu", "r²SCAN": -0.25, "PBEsol": -0.24, "RPBE": -0.19}, {"member": "Rh", "r²SCAN": -0.43, "PBEsol": -0.45, "RPBE": -0.4}], "agreement": {"margin": 0.05, "all methods": {"on_each_member's_sign": {"agree": 2, "disagree": 0}, "on_each_pair's_order": {"agree": 1, "disagree": 0}}, "PBEsol against r²SCAN": {"on_each_member's_sign": {"agree": 2, "disagree": 0}, "on_each_pair's_order": {"agree": 1, "disagree": 0}, "mean_difference": -0.005, "mean_absolute_difference_as_percent_of_the_mean_size": 4.4, "mean_absolute_difference_in_changes_between_members_as_percent_of_their_mean_size": 16.7}, "RPBE against r²SCAN": {"on_each_member's_sign": {"agree": 2, "disagree": 0}, "on_each_pair's_order": {"agree": 1, "disagree": 0}, "mean_difference": 0.045, "mean_absolute_difference_as_percent_of_the_mean_size": 13.2, "mean_absolute_difference_in_changes_between_members_as_percent_of_their_mean_size": 16.7}}}, {"quantity": "change in the ideal work of separation, in eV for each guest, when the boundary is parted into two free faces, with the guest in its lowest form on or just under either face", "methods_and_checks": ["r²SCAN relaxations, from a learned potential's search, with the other methods as single points on those structures, scaled to their own lattices. They're at 0 K, with one guest in a small periodic cell. In our tests on 14 cases in metals, twice the area moved the lowest segregation energy by 0.04 eV on average (6% of the mean size, and at most 0.20 eV), and the change in the work of separation by 0.05 eV on average (5% of the mean size, and at most 0.39 eV). Harder searches on other potentials found a form over 0.05 eV lower, in the bulk or at the boundary, in none of 40 random cases, and on the faces in 1 of 40. This sort passed its lab check, of the sign of a guest's effect on cohesion in metals. Most of those measurements are loose, and the size of the change is unchecked."], "members": [{"member": "Cu", "r²SCAN": -0.65, "PBEsol": -0.6, "RPBE": -0.49}, {"member": "Rh", "note": "In r²SCAN, on the faces, the cell without the guest is magnetic, which may be an artefact.", "r²SCAN": -0.97, "PBEsol": -1.03, "RPBE": -0.86}], "agreement": {"margin": 0.05, "all methods": {"on_each_member's_sign": {"agree": 2, "disagree": 0}, "on_each_pair's_order": {"agree": 1, "disagree": 0}}, "PBEsol against r²SCAN": {"on_each_member's_sign": {"agree": 2, "disagree": 0}, "on_each_pair's_order": {"agree": 1, "disagree": 0}, "mean_difference": -0.005, "mean_absolute_difference_as_percent_of_the_mean_size": 6.8, "mean_absolute_difference_in_changes_between_members_as_percent_of_their_mean_size": 34.4}, "RPBE against r²SCAN": {"on_each_member's_sign": {"agree": 2, "disagree": 0}, "on_each_pair's_order": {"agree": 1, "disagree": 0}, "mean_difference": 0.135, "mean_absolute_difference_as_percent_of_the_mean_size": 16.7, "mean_absolute_difference_in_changes_between_members_as_percent_of_their_mean_size": 15.6}}}]}